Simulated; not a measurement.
{"property": "how strain changes a point defect's energies", "host": "crystalline InGaZnO4 with Ga and Zn ordered", "formula": "InGaZnO4", "defect": "Ga on a site of Zn paired with a vacancy of In", "symbol": "Ga_Zn–v_In", "method": "Plane-wave PAW DFT, in a supercell of 168 sites with one k-point away from Γ, Gaussian smearing of 0.01 eV and no symmetry, at 0 K and without vibrations, dispersion or spin–orbit coupling. Each charge starts from its own lowest site, structure and spin, which a search of many sites, rebonded shapes and random moves had found in r²SCAN and HSE06, without strain and with an older build. HSE06 relaxed the atoms to 0.005 eV/Å without strain, and to 0.01 at each strain of the series. DD-r²SCAN, r²SCAN and HSEsol each moved the atoms again, without strain. Each method has its own lattice and elastic constants, and its cutoff's middle is 510 eV in HSE06, 570 eV in DD-r²SCAN, 570 eV in r²SCAN and 570 eV in HSEsol. DD-r²SCAN is a dielectric-dependent global hybrid on r²SCAN, whose 24.7% of exact exchange is the inverse of r²SCAN's optical permittivity. Each relaxed cell was searched for lower electronic states, with an open shell's net spin held. A strained one starts from the unstrained structure and magnetic order, so another form may come lower under strain. Dipoles come from the stress less the perfect supercell's, averaged over the defect's own symmetry. Charged formation energies have Kumagai and Oba's correction, with r²SCAN's static permittivity and its slope in the strain. Their dipoles take the band edge's own slope, in place of the program's estimated offset.", "known_error": "Against measurements, and as a share of their mean size, HSE06 missed the volumes of 12 dopants in Si, Ge, GaAs and diamond by 20% on average, the pressure shifts of 16 levels in Si, Ge, GaAs and InP by 19%, and the traceless dipoles of 6 defects in Si and diamond by 26%, with every clear sign right. Most of those levels' shifts are largely the band's own. No other host was checked, and so no oxide or nitride.", "definitions": "Strain and stress are positive in tension. The conventional cell's a lies along x and its b in the plane of x and y, and tensors are listed as xx, yy, zz, yz, xz and xy. The elastic dipole is minus the formation energy's slope in the strain, with the atoms' chemical potentials fixed. The relaxation volume is that energy's slope in the pressure, where 1 Å³ is 6.24 meV/GPa. It's the crystal's change of volume at a fixed number of sites. An atom's listed neighbours are only its nearest, and may leave out bonds that are over about a tenth longer. So these volumes and the series leave out the new site that a vacancy's atom may take elsewhere, which its formation volume and enthalpy would include. A charged defect's values depend on where its electrons go, and have the Fermi level tied to the valence band's top unless they name the conduction band. Where a strain splits either edge, dipoles and slopes take its mean, while the series takes the highest valence state and the lowest conduction one. Under biaxial strain the crystal is a film on the named plane with a free face, and under uniaxial stress a bar along the named direction with free sides, both by linear elasticity. The values hold only for the printed form and its copies under the host's symmetry. Any form on an unlike site or along an unlike bond wasn't strained, though it can lie close in energy and have slopes of the other sign.", "notes": ["By the search it can also take the charge +1 and +2, at which it wasn't strained.", "All the methods share a supercell and k-point that needn't have the host's symmetry. Where an unpaired electron has nearly equal orbitals to choose from, that can pick one or turn the dipole.", "r²SCAN has no value for the charge -1, since its spin was shared out differently."], "host_crystal": {"space_group": "P2/m", "a_b_c_Å": {"HSE06": [5.751, 3.292, 8.862], "DD-r²SCAN": [5.718, 3.272, 8.774], "r²SCAN": [5.758, 3.296, 8.828], "HSEsol": [5.709, 3.269, 8.758]}, "β_in_HSE06_degrees": 103.1, "volume_per_atom_Å3": {"HSE06": 11.67, "DD-r²SCAN": 11.42, "r²SCAN": 11.65, "HSEsol": 11.37}, "bulk_modulus_GPa": {"HSE06": 171, "DD-r²SCAN": 189, "r²SCAN": 176, "HSEsol": 187}, "elastic_constants_in_HSE06_GPa": {"C11": 278, "C12": 146, "C13": 133, "C15": 8, "C22": 283, "C23": 132, "C25": -10, "C33": 206, "C35": 2, "C44": 73, "C46": -11, "C55": 71, "C66": 66}, "band_gap_eV": {"HSE06": 3.03, "DD-r²SCAN": 4.2, "r²SCAN": 1.79, "HSEsol": 3.04}, "gap_under_pressure_meV_per_GPa": {"HSE06": 23.1, "DD-r²SCAN": 23.0, "r²SCAN": 19.7, "HSEsol": 22.7}, "dipole_to_add_per_unit_charge_for_the_conduction_band_in_HSE06_eV": [6.1, 8.3, 1.0, 0.0, 0.0, 0.0]}, "states": [{"charge": -1, "net_spin_μB": 1, "structure_in_HSE06": {"point_group_within_0.04_Å": "m", "in_words": "One Ga has 4 O at 1.81 to 1.90 Å, and lies on a site of Zn, which in the perfect crystal has 5 neighbours at a mean 2.06 Å. A site of In, which in the perfect crystal has 6 neighbours at a mean 2.19 Å, is empty, with 6 O at 2.37 to 2.46 Å from its middle. The largest moments, in μB, are 0.88 on O.", "nearest_atoms_Å": ["Ga -0.97 0.00 1.47", "O -1.16 0.00 -0.33", "O -1.93 -1.57 1.91", "O -1.93 1.57 1.90", "O 0.90 0.00 1.80", "O 3.06 0.00 -2.59", "O 2.04 -1.81 -0.26", "O 2.05 1.81 -0.24", "O -0.10 1.84 -2.67", "O -0.11 -1.84 -2.68"]}, "Bader_charges_and_volumes_in_HSE06": "Ga +1.98 e and 8.2 Å³; the perfect host's Ga +1.99 e and 8.0 Å³; the perfect host's In +1.98 e and 11.6 Å³; the perfect host's O -1.33 e and 13.1 Å³; the perfect host's Zn +1.35 e and 9.8 Å³", "elastic_dipole_eV": {"HSE06": [-3.2, -0.1, 1.0, 0.0, 2.0, 0.0], "DD-r²SCAN": [-3.9, -0.7, 1.7, 0.0, 2.2, 0.0], "HSEsol": [-3.2, -0.4, 0.8, 0.0, 2.1, 0.0]}, "relaxation_volume_Å3": {"HSE06": -0.3, "DD-r²SCAN": -0.3, "HSEsol": -0.5}, "relaxation_volume_with_the_Fermi_level_at_the_conduction_band_Å3": {"HSE06": -4.0, "DD-r²SCAN": -4.0, "HSEsol": -4.1}, "slopes_of_the_formation_energy": {"meV_per_%_of_biaxial_strain": {"(0 0 1)": {"HSE06": 45, "DD-r²SCAN": 65, "HSEsol": 45}}, "meV_per_%_of_strain_under_uniaxial_stress": {"[1 0 0]": {"HSE06": 39, "DD-r²SCAN": 46, "HSEsol": 37}}}}, {"charge": -2, "net_spin_μB": 0, "structure_in_HSE06": {"point_group_within_0.1_Å": "m", "in_words": "One Ga has 4 O at 1.81 to 1.90 Å, and lies on a site of Zn, which in the perfect crystal has 5 neighbours at a mean 2.06 Å. A site of In, which in the perfect crystal has 6 neighbours at a mean 2.19 Å, is empty, with 6 O at 2.41 to 2.49 Å from its middle.", "nearest_atoms_Å": ["Ga -0.97 0.00 1.47", "O -1.16 -0.01 -0.34", "O -1.94 -1.57 1.91", "O -1.93 1.57 1.90", "O 0.90 0.00 1.80", "O 3.13 0.00 -2.54", "O 2.05 -1.85 -0.23", "O -0.12 1.85 -2.67", "O 2.06 1.85 -0.21", "O -0.13 -1.86 -2.69"]}, "Bader_charges_and_volumes_in_HSE06": "Ga +1.98 e and 8.2 Å³", "elastic_dipole_eV": {"HSE06": [-2.6, 0.1, -1.3, 0.0, 1.3, 0.0], "DD-r²SCAN": [-3.4, -0.7, -0.6, 0.0, 1.6, 0.0], "r²SCAN": [-3.9, -1.5, -2.6, 0.0, 1.8, 0.0], "HSEsol": [-2.7, -0.1, -1.2, 0.0, 1.4, 0.0]}, "relaxation_volume_Å3": {"HSE06": -1.2, "DD-r²SCAN": -1.1, "r²SCAN": -2.4, "HSEsol": -1.1}, "relaxation_volume_with_the_Fermi_level_at_the_conduction_band_Å3": {"HSE06": -8.6, "DD-r²SCAN": -8.5, "r²SCAN": -8.7, "HSEsol": -8.4}, "slopes_of_the_formation_energy": {"meV_per_%_of_biaxial_strain": {"(0 0 1)": {"HSE06": 7, "DD-r²SCAN": 33, "r²SCAN": 20, "HSEsol": 12}}, "meV_per_%_of_strain_under_uniaxial_stress": {"[1 0 0]": {"HSE06": 22, "DD-r²SCAN": 31, "r²SCAN": 25, "HSEsol": 24}}}}], "levels": [{"transition": "(-1/-2)", "above_the_valence_band_eV": {"HSE06": 1.29, "DD-r²SCAN": 1.93, "HSEsol": 1.17}, "growth_of_its_distance_from_the_valence_band_meV_per_GPa": {"HSE06": -6, "DD-r²SCAN": -5, "HSEsol": -4}, "growth_of_its_distance_from_the_conduction_band_meV_per_GPa": {"HSE06": 29, "DD-r²SCAN": 28, "HSEsol": 27}}], "agreement_of_the_methods": "Each of the defect's volumes and slopes has 3 to 4 methods. Of the 9 that aren't close to zero, they agree on every sign, and their range is a median 29% of the largest size. They agree on the order of the charges' volumes.", "series_in_HSE06": {"hydrostatic_pressure": {"volume_change_%": [-1.5, 0.0, 1.5], "pressure_GPa": [2.68, 0.0, -2.45], "band_gap_eV": [3.092, 3.032, 2.974], "charge_-1": {"change_in_formation_energy_meV": [-9, 0, -2], "mean_distance_from_Ga_to_its_4_nearest_O_Å": [1.868, 1.873, 1.878], "mean_distance_from_an_empty_site_of_In_to_its_neighbours_Å": [2.399, 2.426, 2.451]}, "charge_-2": {"change_in_formation_energy_meV": [-24, 0, 16], "mean_distance_from_Ga_to_its_4_nearest_O_Å": [1.867, 1.873, 1.878], "mean_distance_from_an_empty_site_of_In_to_its_neighbours_Å": [2.431, 2.456, 2.479]}, "(-1/-2)_above_the_valence_band_eV": [1.271, 1.287, 1.304]}, "biaxial_strain_on_(0 0 1)": {"strain_%": [-2.0, -1.0, 0.0, 1.0, 2.0], "stress_GPa": [-5.47, -2.64, 0.0, 2.47, 4.77], "volume_change_per_unit_strain": 0.71, "band_gap_eV": [3.303, 3.166, 3.032, 2.904, 2.783], "rise_of_the_valence_top_beyond_its_mean_slope_meV": [0, 0, 0, -1, -5], "charge_-1": {"change_in_formation_energy_meV": [-212, -75, 0, 25, 14], "mean_distance_from_Ga_to_its_4_nearest_O_Å": [1.85, 1.861, 1.873, 1.887, 1.9], "mean_distance_from_an_empty_site_of_In_to_its_neighbours_Å": [2.373, 2.4, 2.426, 2.448, 2.466]}, "charge_-2": {"change_in_formation_energy_meV": [-146, -42, 0, -10, -58], "mean_distance_from_Ga_to_its_4_nearest_O_Å": [1.85, 1.861, 1.873, 1.886, 1.9], "mean_distance_from_an_empty_site_of_In_to_its_neighbours_Å": [2.401, 2.43, 2.456, 2.479, 2.5]}, "(-1/-2)_above_the_valence_band_eV": [1.353, 1.32, 1.287, 1.252, 1.216]}, "uniaxial_stress_along_[1 0 0]": {"strain_%": [-1.0, 0.0, 1.0], "stress_GPa": [-1.73, 0.0, 1.7], "volume_change_per_unit_strain": 0.24, "band_gap_eV": [3.063, 3.032, 3.002], "charge_-1": {"change_in_formation_energy_meV": [-46, 0, 34], "mean_distance_from_Ga_to_its_4_nearest_O_Å": [1.868, 1.873, 1.879], "mean_distance_from_an_empty_site_of_In_to_its_neighbours_Å": [2.417, 2.426, 2.434]}, "charge_-2": {"change_in_formation_energy_meV": [-31, 0, 17], "mean_distance_from_Ga_to_its_4_nearest_O_Å": [1.868, 1.873, 1.878], "mean_distance_from_an_empty_site_of_In_to_its_neighbours_Å": [2.447, 2.456, 2.464]}, "(-1/-2)_above_the_valence_band_eV": [1.303, 1.287, 1.27]}}, "run_times": ["HSE06 relaxation and search for lower states of the perfect supercell, in the DFT code (168 atoms): 39 s on one H100.", "HSE06 relaxation and search for lower states, in the DFT code, 2 runs (167 atoms): 31 to 42 s each on one H200.", "HSE06 relaxations and searches for lower states under strain of the perfect supercell, in the DFT code, 3 runs (168 atoms): 62 to 110 s each on one H200.", "HSE06 relaxations and searches for lower states under strain, in the DFT code, 2 runs (167 atoms): 212 to 311 s each on one H200.", "DD-r²SCAN relaxation and search for lower states of the perfect supercell, in the DFT code (168 atoms): 48 s on one H200.", "DD-r²SCAN relaxation and search for lower states, in the DFT code (167 atoms): 68 s on one H100.", "DD-r²SCAN relaxation and search for lower states, in the DFT code (167 atoms): 55 s on one H200.", "r²SCAN relaxation and search for lower states of the perfect supercell, in the DFT code (168 atoms): 88 s on 16 vCPUs (AMD EPYC).", "r²SCAN relaxation and search for lower states, in the DFT code, 2 runs (167 atoms): 106 to 817 s each on 16 vCPUs (AMD EPYC, Intel Xeon).", "HSEsol relaxation and search for lower states of the perfect supercell, in the DFT code (168 atoms): 53 s on one H200.", "HSEsol relaxation and search for lower states, in the DFT code, 2 runs (167 atoms): 53 to 63 s each on one H200."]}